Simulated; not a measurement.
{"formula": "Y2Ni9Al", "space_group": "Cmmm", "property": "orbital make-up of the electronic states", "method": {"name": "r²SCAN, with Löwdin's projections of the states", "program": "our DFT code", "known_error": "In our tests on 61 crystals, our DFT code and VASP agreed within 0.05 eV on a centre and 1 point on a share nine times in ten, but another choice of orbitals often changes a share by 10 to 60% of itself, and typically moves a centre by 0.1 eV, or by 0.3 for an early metal's d and 0.7 for a metal's p."}, "notes": ["Our DFT code projects the states on free atoms' orbitals, made orthogonal by Löwdin's method, and our own script averages over energy, so counts and shares are approximate.", "A shell's centre is the mean energy of the middle 80% of its filled states, over all its element's atoms, and its marks are the means around their 10% and 90% points. Its count includes its share of the bonds, so a formally empty shell has one too.", "Energies are from the Fermi level, and states are counted down to −12 eV, or −17 for Y 4d and Al 3p. A shell may have gaps between its marks, so its centre is a mean and needn't be a level. Weight in a distant band can pull a mark far out, and the centre too.", "Densities of states are of both spins, and are converged to about 5%, except beside narrow peaks and in dips. Those at the Fermi level are averaged over about 0.1 eV, so beside a steep edge they take in its tail.", "The rest of the states lies in shells that aren't named, such as most elements' outer s, or in no orbital, as between the atoms. Most metals' empty p shells aren't projected on, so their neighbours' counts and shares take in part of that weight.", "The d shell of Y is wide enough to take in part of the neighbours' states, so its weight in the filled states and at the Fermi level can be too high."], "caution": "The crystal's structure or ground state is in some doubt; see the notes after the results.", "values": {"filled_shells": {"Y 4d": {"electrons_per_atom": 2.3, "centre_eV": -2.74, "lower_mark_eV": -5.2, "upper_mark_eV": -0.7}, "Ni 3d": {"electrons_per_atom": 8.9, "centre_eV": -1.89, "lower_mark_eV": -3.5, "upper_mark_eV": -0.6}, "Al 3p": {"electrons_per_atom": 2.5, "centre_eV": -3.55, "lower_mark_eV": -5.8, "upper_mark_eV": -1.1}}, "states_at_the_fermi_level_per_eV_per_atom": 0.7, "mean_states_per_eV_per_atom_in_ranges_from_the_fermi_level": {"−1.5 to 0 eV": 1.92, "−0.3 to 0 eV": 0.86, "0 to 0.3 eV": 0.64, "0 to 1.5 eV": 0.57}, "shares_at_the_fermi_level_percent": {"Ni 3d": 78, "Y 4d": 8, "Al 3p": 3, "the rest": 11}, "states_at_the_fermi_level_per_eV_per_atom_of_its_element": {"Y 4d": 0.33, "Ni 3d": 0.73, "Al 3p": 0.28}}, "structure": {"cell": {"a": 4.891, "b": 8.379, "c": 7.911}, "sites": [["Y", "4k", 0, 0, 0.2364], ["Ni", "2b", 0.5, 0, 0], ["Ni", "4e", 0.25, 0.25, 0], ["Ni", "4f", 0.25, 0.25, 0.5], ["Ni", "8n", 0, 0.3318, 0.249], ["Al", "2c", 0.5, 0, 0.5]], "relaxed_in": "r²SCAN", "starting_structure": "a guess, made by putting other elements into another crystal's structure, and relaxing or resizing it with learned potentials"}, "ground_state": {"method": "r²SCAN", "program": "our DFT code", "energy_above_hull_meV_per_atom": 3, "magnetic_order": "ferromagnetic"}, "notes_on_the_results": {"notes": ["Within 1.5 eV of the Fermi level the density of states, per eV and atom and averaged over about 0.1 eV, is highest (3.19) at −0.85 eV. It stays above half of that from −1.33 to −0.48 eV. Within 1.5 eV of the Fermi level it is lowest (0.47) at +0.50 eV.", "The remaining notes are on the crystal's structure and ground state.", "DFT often gives a metal weak moments that the real one lacks, so this one's may not be real."]}, "run_times": {"this_property": ["Our DFT code, r²SCAN single point with density of states (12 atoms, 405 k-points, 2,304-point k-mesh for the density of states, spin-polarised): 88 s on 16 vCPUs (AMD EPYC)."]}}